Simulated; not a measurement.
{"reaction": "Pt(acac)2 + CH3OH → Pt(CH3O)(acac) + Hacac", "what": "Protolysis in the gas: the CH3O of CH3OH takes the place of acac on Pt, and that leaves with its H.", "abbreviations": {"Hacac": "acetylacetone (enol), C5H8O2", "acac": "acetylacetonate, C5H7O2"}, "about": "One reaction of two uncharged molecules in the gas. The first is a precursor for atomic layer or chemical vapour deposition, a fragment of one or the product of its earlier exchanges, and the other a co-reactant, etchant, by-product or radical that it may meet. Such reactions run where doses overlap, and are only analogues of those on a surface. The reaction was listed by rule, so the same pair may react faster in another way, and its molecules may never have been made. Each is taken as a monomer, though some, such as BH3 and many of Al's, dimerise. Formulas show which atoms are joined, and no multiple bonds.", "method": {"program": "PySCF 2.15.1, in Gaussian basis sets with density fitting. Elements beyond Kr have scalar-relativistic core potentials, and lighter ones no relativity.", "search": "The learned potential OrbMol-v2 searched each molecule's shapes, conformers and spins. It sought the path from random guesses with the bonds half made, and by drawing the free molecules together, and followed each saddle down on both sides. Isomers of one complex are taken to interconvert freely.", "structures": "The lowest few forms of each molecule and the lowest path's saddles were relaxed in ωB97X-D3(BJ), in def2-TZVP with def2-SVP on C and H. So were that path's intermediates, and the reactants' complex and the deepest one where the potential binds them by over 34 kJ/mol, in one whole spin. That functional also gave the harmonic vibrations (by finite differences), the dipoles, the Mayer bond orders and the Hirshfeld charges, whose free atoms are spherical, spin-restricted Hartree–Fock ones.", "energies": "Single points on those structures in def2-TZVPD, with no counterpoise correction. ωB97M-V is the main method, and each molecule has the spin that is lowest in it. Open shells are unrestricted, and so is a singlet saddle, pair's complex or molecule with a partly filled d shell, where ωB97X-D3(BJ) finds that lower. Those states were tested for stability only in that functional, from which the others start. The d⁰ molecules of Cr, Ru and Os were tested too, unless a doubt says otherwise, but are taken as open shells only where all four functionals prefer that by 8 kJ/mol or more, since exact exchange favours it. Other singlet molecules are restricted and untested. r²SCAN has no exact exchange, and usually puts barriers too low. Spin–orbit coupling is left out, but for the levels of free O, OH and halogen atoms, which are from separate first-order PBE0 runs in our DFT code.", "thermal_terms": "Ideal gases at 1 bar, of rigid rotors with unscaled harmonic vibrations, each in one conformer. The entropy of modes under about 100 cm⁻¹ is damped by Grimme's formula. All the methods share these terms.", "rates": "Transition-state theory from the free reactants over each saddle, with Eckart's tunnelling. That is in series with their meeting, as hard spheres 5 Å across, and with the products' parting, by detailed balance with such a meeting (or for a single product, with its falling apart at kT/h). They're forward rates, in the limit of high pressure, with any complex in a steady state. An error of 10 kJ/mol changes one eightfold at 300 °C. The shared entropies' error can be tenfold too, and isn't in the spread."}, "known_errors": ["Against measurements on small molecules, ωB97M-V missed three of our five marks. Its reaction enthalpies are off by 7 kJ/mol on average (8%) in 27 cases with no transition metal, which passed, and by 20 (24%) in 14 with one, which missed. Its 16 rates of abstraction are off threefold on average, which passed. Its 12 other rates are off twentyfold, and their changes between like cases by 106%, which missed. The worst are its only two of transition metals: Ti(NMe2)4 with NH3 is ten million times too slow, for no known reason, and Fe(CO)4 with H2, which changes spin, 20,000 times too fast. Its 20 activation energies are off by 7 kJ/mol (42%), which missed. In that order CCSD(T), which lacks that Ti case, is off by 6%, 16%, elevenfold, eightfold and 21%. Four more cases have no calculated rate. Nearly all the rates are of silanes and germanes, and none is of Mo, W, Ru, Rh or Ir, nor of an exchange between centres, a silylation, an addition to an oxo or a transfer of O.", "In 47 random cases with a rate, most of them small, a separate search from other random starts gave one over ten times higher in 1 (2%), by 300,000 times, and over ten times lower in 2.", "DFT refines only the potential's lowest saddle for a stage, unless that fails. "], "molecules": {"Pt(acac)2": {"spin": "singlet", "reacting_bonds": ["Pt–O 1.99 Å, order 0.60; summed over that group's 2 donor atoms, 1.21"], "charges_e": ["Pt +0.34"], "dipole_D": 0.0, "symmetry_number": 4}, "CH3OH": {"spin": "singlet", "reacting_bonds": ["H–O 0.96 Å, order 0.98"], "dipole_D": 1.78, "symmetry_number": 1}, "Pt(CH3O)(acac)": {"spin": "singlet", "reacting_bonds": ["Pt–O 1.91 Å, order 0.92"], "charges_e": ["Pt +0.39"], "dipole_D": 4.67, "symmetry_number": 1}, "Hacac": {"spin": "singlet", "reacting_bonds": ["H–O 1.01 Å, order 0.86"], "dipole_D": 3.23, "symmetry_number": 1}}, "reaction_enthalpy_at_298_K_kJ_mol": {"ωB97M-V": 198.5, "PW6B95-D3(BJ)": 196.5, "PBE0-D3(BJ)": 195.9, "r²SCAN-D4": 195.2, "range": "3.3 kJ/mol, 2% of their mean size", "signs": "agree"}, "of_which_zero_point_kJ_mol": -2.9, "reaction_entropy_at_298_K_J_mol_K": 55.9, "ωB97M-V_reaction_free_energy_at_1_bar_kJ_mol": {"100 °C": 177.5, "200 °C": 171.8, "300 °C": 166.1, "400 °C": 160.4}, "paths": [{"whole_spin": "singlet", "tries": 72, "path": "The lowest found. A lower one may exist.", "stages": [{"no_barrier": "On the potential the free products can fall together into the reactants' complex with no barrier. ωB97X-D3(BJ) single points at 22 places on that approach, from +5 to -182 kJ/mol over those molecules in their lowest spins, show none over 4 kJ/mol, though one between two of them wouldn't show, and that functional and basis tend to bind more than ωB97M-V does."}], "lowest_complexes_found": [{"what": "the reactants' complex", "enthalpy_over_the_free_reactants_at_298_K_kJ_mol": {"ωB97M-V": -29.5, "PBE0-D3(BJ)": -28.2, "r²SCAN-D4": -29.4, "range": "1.3 kJ/mol, 4% of their mean size", "signs": "agree"}, "entropy_at_298_K_J_mol_K": -132.7, "parting": ["Pt–O 1.98 Å, order 0.58; summed over that group's 2 donor atoms, 1.19", "H–O 0.97 Å, order 0.95"], "forming": ["Pt–O 3.97 Å, order 0.00", "H–O 2.26 Å, order 0.00"], "charge_on_the_first_reactants_atoms_e": 0.07}]}], "rates": {"no_saddle": "The methods enter only by the reaction's free energy, so their agreement says nothing of the rate's error.", "°C": [100, 200, 300, 400], "log10_rate_constant_cm3_per_molecule_and_s": {"ωB97M-V": [-34.5, -28.5, -24.6, -21.9], "PW6B95-D3(BJ)": [-34.2, -28.3, -24.5, -21.8], "PBE0-D3(BJ)": [-34.1, -28.2, -24.4, -21.7], "r²SCAN-D4": [-34.0, -28.2, -24.3, -21.7], "range": [0.5, 0.3, 0.3, 0.2]}, "ωB97M-V_log10_chance_per_collision": [-25.1, -19.2, -15.3, -12.7], "ωB97M-V_limited_at_300_°C_by": "the products' parting, so this is only a ceiling, and the need to line up can make the real rate far lower"}, "notes_on_the_results": {"doubts": ["A complex didn't converge in PW6B95-D3(BJ)."]}, "run_times": ["search over shapes, conformers and spins, with the learned potential OrbMol-v2 (29 atoms): 145 s on 16 vCPUs (AMD EPYC).", "ωB97X-D3(BJ) relaxations and vibrations, and single points in four functionals, in PySCF (29 atoms): 3,255 s on 16 vCPUs (AMD EPYC).", "search over shapes, conformers and spins, with the learned potential OrbMol-v2, 3 runs (6 to 20 atoms): 12 to 109 s each on 4 vCPUs (AMD EPYC, Intel Xeon).", "ωB97X-D3(BJ) relaxations and vibrations, and single points in four functionals, in PySCF (6 atoms): 31 s on 4 vCPUs (AMD EPYC).", "ωB97X-D3(BJ) relaxations and vibrations, and single points in four functionals, in PySCF, 2 runs (15 to 20 atoms): 399 to 4,750 s each on 8 vCPUs (AMD EPYC).", "search for a reaction's path, with the learned potential OrbMol-v2 (35 atoms): 813 s on 16 vCPUs (Intel Xeon).", "ωB97X-D3(BJ) single points along a path, in PySCF (35 atoms): 2,189 s on 32 vCPUs (AMD EPYC).", "ωB97X-D3(BJ) relaxation of a complex, its vibrations, and single points in four functionals, in PySCF (35 atoms): 23,355 s on 32 vCPUs (AMD EPYC)."]}